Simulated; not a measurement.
{"subject": "Segregation of Rh to the Σ3 (111)[1-10] symmetric tilt boundary of Cu (fcc)", "series": ["Guests at the Σ3 (111)[1-10] symmetric tilt boundary of Cu (fcc), in which the guest changes", "Rh at the grain boundaries of Cu (fcc), in which the boundary changes", "Rh at the Σ3 (111)[1-10] symmetric tilt boundary of fcc metals, in which the host changes"], "method": "Plane-wave PAW r²SCAN, at a cutoff of 450 eV, with no spin–orbit coupling, zero-point energy or entropy. The periodic cell has 144 sites and one guest for every 0.66 nm² of the boundary, 8.8 Å from its images. Its size is fixed, and its second boundary, whose atoms are held, is 12.4 Å away. The learned potential PET-MAD proposed forms at the boundary from 15 starts. r²SCAN relaxed 2 of those forms, mostly the likeliest to be lowest. The perfect crystal, in a cell of 108 sites, was searched likewise. The starts had the guest both on sites and in holes, and an atom that it replaces goes to the perfect crystal. A guest beside a vacancy wasn't tried, and a large one may lie lower there. Relaxations ran to 0.015 eV/Å, looser than the program's default, on 6 k-points with a Gaussian smearing of 0.25 eV. Each energy is a single point on 35 k-points, at a smearing of 0.15 eV, with a search for lower electronic states, extrapolated to no smearing. In those the program solves a few k-points and interpolates to the rest, which isn't its default, and the search's trials take a coarser mesh. The other cells' meshes are about as dense. The other methods are such single points on r²SCAN's lowest structures, scaled to their own volume of Cu: PBEsol (360 eV, lengths × 0.9964) and RPBE (360 eV, lengths × 1.0269). Neighbours are an element's atoms up to 1.25 times as far as its nearest. A segregation energy is a form's energy less that of the guest's lowest form in the perfect crystal, so a negative one means that the boundary binds it. Whether the guest would dissolve or precipitate isn't tested.", "known_errors": "In our tests on 14 cases in metals, twice the area moved the lowest segregation energy by 0.04 eV on average (6% of the mean size, and at most 0.20 eV), and the change in the work of separation by 0.05 eV on average (5% of the mean size, and at most 0.39 eV). Harder searches on other potentials found a form over 0.05 eV lower, in the bulk or at the boundary, in none of 40 random cases, and on the faces in 1 of 40.", "lab_check": "This sort missed its lab check, of segregation energies in metals. Differences between guests' enthalpies in one metal were off by 0.43 eV, or 139% of their measured size. The median of three of our higher-energy boundaries stood for a polycrystal. Ours is the lowest site's energy at 0 K, while a measurement is made hot, and averages over many sites.", "clean_boundary": {"method": "r²SCAN", "crystal": "fcc", "sigma": 3, "disorientation_deg": 60.0, "energy_J_m2": 0.024, "excess_volume_A": -0.0, "work_of_separation_J_m2": 3.15, "roomiest_hole_radius_A": 1.79, "roomiest_hole_radius_in_the_bulk_A": 1.79, "repeat_in_coincidence_cells": 1, "found_by": "A search of 3,379 trials on interatomic potentials, ranked by the learned PET-MAD, varied the grains' slide, the boundary's number of atoms and its repeat, at the crystal's composition. r²SCAN relaxed the lowest candidates, and this is the lowest of those that ended soundly, or the simplest that ties with it."}, "in_the_perfect_crystal": [{"form": "in place of Cu", "r²SCAN": {"site_without_the_guest": {"neighbours": "12 Cu at a mean 2.53 Å", "Voronoi_volume_A3": 11.4}, "guest_to_neighbours_A": {"Cu": [2.56, 2.56, 2.56, 2.56, 2.56, 2.56, 2.56, 2.56, 2.56, 2.56, 2.56, 2.56]}, "guest_Voronoi_volume_A3": 11.8, "largest_move_of_the_host_A": 0.03, "guest_Bader_charge_e": -0.42}}], "at_the_boundary": [{"form": "in place of Cu, 2.1 Å from the plane", "such_places_per_nm2": 36.13, "r²SCAN": {"site_without_the_guest": {"neighbours": "12 Cu at a mean 2.53 Å", "Voronoi_volume_A3": 11.4}, "guest_to_neighbours_A": {"Cu": [2.55, 2.55, 2.55, 2.55, 2.56, 2.56, 2.56, 2.56, 2.56, 2.56, 2.57, 2.57]}, "guest_Voronoi_volume_A3": 11.8, "largest_move_of_the_host_A": 0.05, "guest_Bader_charge_e": -0.42, "segregation_energy_eV": 0.04}}, {"form": "in place of Cu, on the plane", "such_places_per_nm2": 18.06, "r²SCAN": {"site_without_the_guest": {"neighbours": "12 Cu at a mean 2.53 Å", "Voronoi_volume_A3": 11.4}, "guest_to_neighbours_A": {"Cu": [2.56, 2.56, 2.56, 2.56, 2.56, 2.56, 2.56, 2.56, 2.57, 2.57, 2.57, 2.57]}, "guest_Voronoi_volume_A3": 11.9, "largest_move_of_the_host_A": 0.06, "guest_Bader_charge_e": -0.42, "segregation_energy_eV": 0.04}}], "lowest_form": {"segregation_energy_eV": {"r²SCAN": 0.04, "PBEsol": 0.04, "RPBE": 0.03}, "agreement": "In r²SCAN, PBEsol and RPBE the value is within 0.05 eV of zero."}, "cohesion": {"method": "The cell is parted at the weakest cut that was found for the clean boundary (others may be as weak) by 13 Å of vacuum, with a dipole correction, and relaxed. The change in the work of separation is the guest's energy on the faces less that in its lowest form at the boundary (Rice and Wang's measure), so a positive one strengthens it and a negative one embrittles it. This is ideal brittle parting, with no plasticity, and it matters only as far as the guest gathers there. r²SCAN relaxed 2 of the potential's forms on the faces.", "lab_check": "This sort passed its lab check, of the sign of a guest's effect on cohesion in metals. Most of those measurements are loose, and the size of the change is unchecked.", "with_the_guest_in_its_lowest_form_on_or_just_under_either_face": {"form": "in place of Cu, 2.0 Å beneath the outermost plane of a face", "r²SCAN": {"site_without_the_guest": {"neighbours": "12 Cu at a mean 2.52 Å", "Voronoi_volume_A3": 11.3}, "guest_to_neighbours_A": {"Cu": [2.54, 2.54, 2.54, 2.56, 2.56, 2.56, 2.56, 2.56, 2.56, 2.57, 2.57, 2.57]}, "guest_Voronoi_volume_A3": 11.8, "largest_move_of_the_host_A": 0.07, "guest_Bader_charge_e": -0.4, "change_in_work_function_eV": 0.01, "segregation_energy_eV": 0.11}, "change_in_work_of_separation_eV_per_guest": {"r²SCAN": 0.07, "PBEsol": 0.07, "RPBE": 0.06}, "at_this_coverage": {"r²SCAN": {"J_m2": 0.02, "percent_of_the_clean_work": 0.5}}, "agreement": "The methods agree on the sign. In r²SCAN, PBEsol and RPBE it raises the work of separation of the boundary. They span 0.01 eV, or 14% of the largest."}, "with_the_guest_left_where_that_cut_finds_it": "the same form"}, "structure": {"about": "The lowest form at the boundary, relaxed in r²SCAN, in Å, from the guest outwards. The boundary is normal to z.", "cell": [[7.585, -4.379, 0.0], [7.585, 4.379, 0.0], [0.0, 0.0, 24.772]], "atoms": "Rh 0.00 0.00 0.00; Cu -2.55 0.00 0.01; Cu 1.28 -2.21 0.01; Cu -1.28 2.21 0.01; Cu 2.55 0.00 0.01; Cu -1.28 0.74 -2.09; Cu -1.28 -2.21 0.01; Cu 1.28 2.21 0.01; Cu 0.00 -1.48 -2.09; Cu 1.28 0.74 -2.09; Cu 1.27 -0.73 2.10; Cu -1.28 -0.73 2.10; Cu 0.00 1.48 2.10; Cu -2.52 -1.46 -2.06; Cu 0.00 2.91 -2.06; Cu 2.53 -1.46 -2.06; Cu 0.00 -2.92 2.08; Cu 2.52 1.46 2.08; Cu -2.53 1.46 2.08; Cu 0.00 0.00 4.15; Cu -3.79 -2.19 0.01; Cu 3.79 -2.19 0.01; Cu 0.00 4.38 0.01; Cu -3.79 0.73 -2.06; Cu -1.26 -0.73 -4.13; Cu 0.01 1.46 -4.13; Cu 1.27 -0.73 -4.13; Cu 3.80 0.73 -2.06; Cu 2.53 -2.92 2.08; Cu 3.79 -0.73 2.08; Cu -3.80 -0.73 2.08; Cu -1.26 -2.19 4.15; Cu 1.27 2.19 4.15; Cu -2.53 0.00 4.15; Cu -1.26 2.19 4.15; Cu 1.27 -2.19 4.15; Cu 2.53 0.00 4.15; Cu -2.53 1.46 -4.13; Cu -5.06 0.00 0.01; Cu 5.06 0.00 0.01; Cu 0.01 -2.93 -4.13; Cu 2.54 1.46 -4.13; Cu -3.78 -0.73 -4.12; Cu -1.26 3.64 -4.12; Cu -5.05 -1.46 -2.06; Cu -2.52 -2.92 -4.12; Cu 1.27 3.64 -4.12; Cu 5.05 -1.46 -2.06; Cu 3.80 -0.73 -4.12; Cu 5.05 1.46 2.08; Cu -3.79 2.19 4.14; Cu -3.79 -2.19 4.14; Cu 0.01 -0.01 -6.19; Cu -1.26 0.73 6.21; Cu 0.01 -1.46 6.21; Cu 1.27 0.73 6.21; Cu -5.05 0.00 4.15; Cu 5.06 0.00 4.15; Cu -2.52 -0.01 -6.19; Cu -1.25 2.18 -6.19; Cu -5.05 1.46 -4.12; Cu -6.32 0.72 -2.06; Cu -1.25 -2.20 -6.19; Cu 1.28 2.18 -6.19; Cu 6.32 -0.72 2.08; Cu 6.32 0.72 -2.06; Cu 1.28 -2.20 -6.19; Cu 2.54 -0.01 -6.19; Cu -6.32 -0.72 2.08; Cu -2.52 -1.46 6.21; Cu 0.01 2.92 6.21; Cu 2.54 -1.46 6.21; Cu -3.79 0.73 6.21; Cu -2.52 2.92 6.21; Cu 3.80 0.73 6.21; Cu -3.78 2.18 -6.19; Cu -3.78 -2.19 -6.19; Cu 0.01 4.37 -6.19; Cu -5.04 -0.01 -6.18; Cu 5.07 -0.01 -6.18; Cu -5.05 -1.46 6.21; Cu -1.25 0.72 -8.25; Cu 0.02 -1.47 -8.25; Cu 1.28 0.72 -8.25; Cu -1.26 -0.74 8.27; Cu 0.01 1.45 8.27; Cu 1.27 -0.74 8.27; Cu -7.58 0.00 4.14; Cu -2.51 -1.47 -8.25; Cu 0.02 2.91 -8.25; Cu 2.54 -1.47 -8.25; Cu -2.52 1.45 8.27; Cu 0.01 -2.92 8.27; Cu 2.54 1.45 8.27; Cu -6.31 0.72 6.21; Cu 6.33 0.72 6.21; Cu -3.78 0.72 -8.25; Cu -2.51 2.91 -8.25; Cu 3.81 0.72 -8.25; Cu -3.78 -0.73 8.27; Cu -1.26 3.64 8.27; Cu 3.80 -0.73 8.27; Cu -5.04 -1.47 -8.25; Cu -5.05 1.45 8.27; Cu 5.07 1.45 8.27; Cu 0.01 -0.01 10.33; Cu -6.30 0.72 -8.25; Cu -1.24 -0.74 -10.31; Cu 0.02 1.45 -10.31; Cu 1.29 -0.74 -10.31; Cu 6.34 0.72 -8.25; Cu -6.31 -0.74 8.27; Cu -2.52 -0.01 10.33; Cu -1.25 2.18 10.33; Cu -1.25 -2.20 10.33; Cu 1.28 2.18 10.33; Cu 1.28 -2.20 10.33; Cu 2.54 -0.01 10.33; Cu -2.51 1.45 -10.31; Cu 0.02 -2.93 -10.31; Cu 2.55 1.45 -10.31; Cu -3.77 -0.74 -10.31; Cu -1.24 3.64 -10.31; Cu -2.51 -2.93 -10.31; Cu 3.82 -0.74 -10.31; Cu -3.78 2.18 10.33; Cu -3.78 -2.20 10.33; Cu -5.04 -0.01 10.33; Cu 5.07 -0.01 10.33; Cu -5.03 1.45 -10.31; Cu -6.30 -0.74 -10.31; Cu -1.25 0.72 -12.38; Cu 1.28 0.72 -12.38; Cu 0.02 -1.47 -12.38; Cu 0.02 2.91 -12.38; Cu -2.51 -1.47 -12.38; Cu 2.55 -1.47 -12.38; Cu -7.57 -0.01 10.33; Cu -2.51 2.91 -12.38; Cu -3.78 0.72 -12.38; Cu -1.25 -3.66 -12.38; Cu 3.81 0.72 -12.38; Cu -5.04 -1.47 -12.38; Cu -6.30 0.72 -12.38"}, "run_times": ["relaxations with the learned potential PET-MAD, which propose the guest's sites, 3 runs (108 to 144 atoms): 87 to 317 s each on 16 vCPUs (AMD EPYC, Intel Xeon).", "r²SCAN relaxation, 8 runs (108 to 144 atoms): 81 to 375 s each on 8 vCPUs (AMD EPYC, AMD EPYC 9755, Intel Xeon).", "r²SCAN single point, with a search for lower electronic states, in the DFT code, 7 runs (108 to 144 atoms): 354 to 3,124 s each on 16 vCPUs (AMD EPYC, AMD EPYC 9755, Intel Xeon).", "r²SCAN single point, with a search for lower electronic states, in the DFT code (108 atoms): 32 s on one H200.", "PBEsol stresses of the perfect crystal, for its lattice, in the DFT code (1 atoms): 4 s on 16 vCPUs (AMD EPYC).", "PBEsol single point, with a search for lower electronic states, in the DFT code, 2 runs (108 atoms): 319 to 886 s each on 8 vCPUs (AMD EPYC, Intel Xeon).", "RPBE stresses of the perfect crystal, for its lattice, in the DFT code (1 atoms): 5 s on 16 vCPUs (AMD EPYC).", "RPBE single point, with a search for lower electronic states, in the DFT code, 2 runs (108 atoms): 466 to 1,601 s each on 8 vCPUs (AMD EPYC, Intel Xeon).", "PBEsol single point, with a search for lower electronic states, in the DFT code, 3 runs (144 atoms): 351 to 799 s each on 16 vCPUs (AMD EPYC, Intel Xeon).", "RPBE single point, with a search for lower electronic states, in the DFT code, 3 runs (144 atoms): 362 to 917 s each on 16 vCPUs (AMD EPYC, Intel Xeon).", "r²SCAN relaxation, 4 runs (144 atoms): 144 to 253 s each on 16 vCPUs (AMD EPYC, Intel Xeon).", "PBEsol single point, with a search for lower electronic states, in the DFT code (144 atoms): 35 s on one H200.", "RPBE single point, with a search for lower electronic states, in the DFT code (144 atoms): 42 s on one H200."]}